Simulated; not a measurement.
{"formula": "CsLiUTe3", "space_group": "Cmcm", "property": "effective masses", "method": {"name": "r²SCAN+rVV10 without spin–orbit coupling or phonons, as the bare bands' conductivity masses, averaged over each edge's carriers at 300 K", "program": "The DFT code and BoltzTraP2 26.3.1"}, "notes": ["A carrier's mass is the harmonic mean over directions.", "The distance to the next band is the least at one k-point, among the states within 0.1 eV of the edge.", "The masses are averaged over magnetic domains.", "A density-of-states mass is that of one band with both spins which would hold as many carriers.", "The moments are held in their order, which a real crystal may have lost at 300 K. Another order, even of nearly the same energy, can halve or double a heavy mass.", "The calculated cell is nearly 2 copies of a smaller one. That folds the bands, so the next band can be the same one, brought from another wavevector.", "In reality an actinide's 5f bands are much changed by spin–orbit coupling and by correlation, which are left out, so the figures for any edge that is made of them are only a rough guide.", "The remaining notes are on the crystal's structure and ground state.", "A partly filled 5f shell has several states in r²SCAN, and a calculation can end in one that is up to 0.1 eV per atom above the lowest, with another gap and another ranking of the magnetic orders.", "The ground state's moments on uranium are the spins alone, without the orbital moments that spin–orbit coupling brings. The real moments on uranium, and their order, may be quite different, or they may vanish.", "With spin–orbit coupling a gap in r²SCAN+rVV10 is usually too narrow, so it needn't be nearer the real one than the gap without.", "r²SCAN+rVV10 can choose the wrong magnetic order, or give one to a crystal that really has none."], "caution": "Some of these results are doubtful; see the notes after them.", "values": {"electron_mass_mₑ": 3.0, "electron_masses_by_direction_mₑ": {"along a": 1.6, "along c": 3.4, "along b": 12}, "electron_density_of_states_mass_mₑ": 3.3, "effective_density_of_conduction_states_at_300_K_per_cm3": 1.5e+20, "distance_to_the_next_conduction_band_of_its_spin_eV": 0.0, "distance_to_the_conduction_bottom_of_the_other_spin_eV": 1.15, "hole_mass_mₑ": 1.1, "hole_masses_by_direction_mₑ": {"along a": 0.6, "along c": 1.4, "along b": 4.2}, "hole_density_of_states_mass_mₑ": 0.8, "effective_density_of_valence_states_at_300_K_per_cm3": 1.8e+19, "distance_to_the_next_valence_band_of_its_spin_eV": 0.05, "distance_to_the_valence_top_of_the_other_spin_eV": 0.65}, "structure": {"cell": {"a": 4.556, "b": 16.108, "c": 11.783}, "sites": [["Cs", "4c", 0, 0.2571, 0.25], ["Li", "4c", 0, 0.5404, 0.25], ["U", "4a", 0, 0, 0], ["Te", "4c", 0, 0.9463, 0.25], ["Te", "8f", 0, 0.3757, 0.5465]], "relaxed_in": "r²SCAN+rVV10", "starting_structure": "a guess, made by putting other elements into another crystal's structure, and relaxing or resizing it with learned potentials"}, "ground_state": {"method": "r²SCAN+rVV10", "program": "dft", "energy_above_hull_meV_per_atom": 0, "magnetic_order": "ferromagnetic", "kind_of_order_is_decided_in_this_method": false}, "notes_on_the_results": {"notes": ["Spin–orbit coupling, which is left out, takes much of r²SCAN+rVV10's gap, so the real masses may be far from these, and even several times lighter.", "The gap of these bands, 0.30 eV, is well under HSE06's, 1.51, so their edges may be other states than the real ones, or have other shapes.", "The remaining notes are on the crystal's structure and ground state.", "The magnetic order is undecided, since an order that lay near or below parallel spins in rougher runs has no final run on this structure.", "The gap depends on the magnetic order: on the k-points of the final runs in r²SCAN+rVV10, an order with opposed spins at +6.0 meV per U has a gap about 0.4 eV wider than the given order's. Relaxing the crystal in its magnetic order failed or led to another order, so its structure is not its own minimum.", "A distortion to a lower symmetry shifts atoms by up to 0.01 Å, which is averaged out in the structure that is given.", "In r²SCAN+rVV10, a gap as narrow as this crystal's is often half the real one, or less."], "on_the_method": {"known_error": "We have no test on magnets or on bands as narrow as its electrons', whose masses depend strongly on the functional, and whose real carriers often hop as small polarons."}}, "run_times": {"this_property": ["r²SCAN+rVV10 single point with band energies, 7 runs (24 atoms, 144 k-points, spin-polarised): from 1.7 min (bands at 1 k-point) to 9.2 min (bands at 261 k-points) on 16 vCPUs, summing to 36 min.", "BoltzTraP2, band interpolation and Boltzmann transport (24 atoms, 16 bands, 566 irreducible k-points): 17 s on 4 vCPUs (AMD EPYC).", "Together these used 9.7 vCPU-hours."]}}